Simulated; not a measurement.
{"series": "Local modes of O_i–O_i in 4H-SiC, by charge", "what_changes": "the charge", "about": "These values are gathered from the members' own records, and the series may have further members that aren't given here. A pair of members is compared in the methods that have both. The methods disagree on it if two put it in opposite orders, each by more than any stated margin, and it's otherwise too close to tell if one is within that margin. Signs are counted likewise. A percentage is null where the mean size is within the margin. Agreement between methods doesn't show that they're right.", "quantities": [{"quantity": "the harmonic wavenumber of the highest local vibrational mode of the defect's light atoms and their neighbours, in cm⁻¹", "methods_and_checks": ["Plane-wave PAW DFT in VASP, by finite displacements, in cells of 64 to 224 sites. Each method relaxes the defect itself, on one fixed lattice. A mode counts as local only outside the host's phonon bands, so a defect with none may still vibrate faster than one whose mode lies in a gap between them. Another method's value is for the mode that is highest in r²SCAN, though it may not be that method's own highest. It's r²SCAN's value times their ratio, which may be from a smaller cell or fewer k-points. A small v is a vacancy. For modes of heavier atoms, r²SCAN passed a check against 45 measured lines in semiconductors, with none in an oxide. It found no mode for one. Its harmonic values of the rest were 2.0% off on average and 9% at worst, and its changes between defects in one host were 8% off, with the right sign in 269 of the 270 that were over 3%. HSE06 was about 2% off, and PBEsol and RPBE 3 to 4% too low."], "members": [{"member": "-2", "note": "In r²SCAN it lies 21% above the host's phonon bands. The light atom with the largest share is O (64%), which is nearest to C at 1.43 Å and Si at 1.63 Å.", "r²SCAN": 1156.0, "HSE06": 1201.0, "PBEsol": 1135.0, "RPBE": 1117.0}, {"member": "0", "note": "In r²SCAN it lies 22% above the host's phonon bands. The light atom with the largest share is O (24%), which is nearest to C at 1.39 Å and Si at 1.74 Å.", "r²SCAN": 1166.0, "HSE06": 1212.0, "PBEsol": 1145.0, "RPBE": 1133.0}], "agreement": {"margin": 10.0, "all methods": {"on_each_member's_sign": {"agree": 2, "disagree": 0}, "on_each_pair's_order": {"agree": 0, "disagree": 0, "too_close_to_tell": 1}}, "HSE06 against r²SCAN": {"on_each_member's_sign": {"agree": 2, "disagree": 0}, "on_each_pair's_order": {"agree": 0, "disagree": 0, "too_close_to_tell": 1}, "mean_difference": 45.5, "mean_absolute_difference_as_percent_of_the_mean_size": 3.9, "mean_absolute_difference_in_changes_between_members_as_percent_of_their_mean_size": null}, "PBEsol against r²SCAN": {"on_each_member's_sign": {"agree": 2, "disagree": 0}, "on_each_pair's_order": {"agree": 0, "disagree": 0, "too_close_to_tell": 1}, "mean_difference": -21.0, "mean_absolute_difference_as_percent_of_the_mean_size": 1.8, "mean_absolute_difference_in_changes_between_members_as_percent_of_their_mean_size": null}, "RPBE against r²SCAN": {"on_each_member's_sign": {"agree": 2, "disagree": 0}, "on_each_pair's_order": {"agree": 0, "disagree": 0, "too_close_to_tell": 1}, "mean_difference": -36.0, "mean_absolute_difference_as_percent_of_the_mean_size": 3.1, "mean_absolute_difference_in_changes_between_members_as_percent_of_their_mean_size": null}}}]}